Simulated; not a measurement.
{"material": "P6/mmm SrPd₅(10-10) on Fm-3m RbBr(100)", "family": "metals on semiconductors and insulators", "design": {"substrate": "RbBr", "film": "SrPd5", "fit": 1}, "method": "One abrupt interface between two stoichiometric slabs in vacuum, at 0 K, with the film strained to the substrate. Indices are on the axes of each space group's standard setting. Each crystal was relaxed beforehand in r²SCAN+rVV10 in VASP. The learned potential PET-MAD ranked its faces and endings, and with D3 chose the arrangement, and but for magnetic metals and some other magnets set the film's thinning and inner displacements and each slab's far face, which DFT holds as they are. r²SCAN+rVV10 in our DFT code (PAW, 480 eV, dipole correction) relaxed up to 6 Å on each side of the interface, and the same atoms of each slab alone, for up to three pairs of endings. The values are those of the pair with the highest work of separation less the cost of its two cuts, which is the potential's less what the bare slabs gain in DFT. Band edges are those of the unstrained bulk crystals in HSE06, plus any spin–orbit shift from r²SCAN in VASP, lined up by the atoms' potentials in each slab's middle, and followed to the interface along any field there.", "check_against_measurements": {"summary": "The barriers were compared with published measurements on 249 pairs, whatever face was measured and with a pair's two barriers related by its measured gap, and were 0.45 eV off for electrons and 0.53 for holes (root mean square), with the largest misses on wide gaps. Their differences between two substrates under one metal beat predicting none, though for electrons only narrowly without the gaps of over 5 eV, but those between two metals on one substrate didn't: they were 0.44 eV off against 0.38, though 70% of those measured at 0.2 eV or more had the right sign. The works were compared with those of 62 pairs, mostly from liquid drops on ceramics or glass and then raised by 28% (the median by which the solid metals' calculated surface energies exceed their liquids' measured surface tensions), and were 0.76 J/m² too high on average, most of all on nitrides, SiC and diamond, and their differences were worse than predicting none (1.04 against 0.54 J/m²). The dipole is unchecked. Where two metals' barriers were calculated to differ by 0.65 eV or more, the measured difference was typically a third of that, so a ranking of metals is the calculation's, and may not hold in real contacts. The 25 electron barriers that were calculated at 0.6 eV or less, with 1.5 eV or more for holes, were 0.5 eV too low on average. About a fifth of the library was added after this comparison: most of its magnets, ordered alloys and semimetals, every crystal of over 24 atoms, and those with Pr, Nd or a noble gas. Eleven electron barriers with those metals, seven of them Cr's, were then 0.77 eV off, or 0.43 without Cr on BN, which was 2.2 eV too low. Three more were stopped unfinished.", "properties": {"electron barrier": {"bar": "missed, with an error in a change of substrate of 0.63 eV, against a bar of 0.40 and 1.31 for predicting no change", "least_change_taken_as_resolved": "0.65 eV"}, "hole barrier": {"bar": "missed, with an error in a change of substrate of 0.80 eV, against a bar of 0.40 and 1.71 for predicting no change", "least_change_taken_as_resolved": "0.8 eV"}}, "failed": {"a barrier's change between two metals on one substrate": "an error of 0.44 eV, against a bar of 0.40 and 0.38 for predicting no change", "work of separation": "an error in a change of 1.04 J/m², against a bar of 0.45 and 0.54 for predicting no change"}}, "known_limit": "Against measurements of liquid metals on crystals with a gap, this method's works of separation did worse than predicting no change. They are those of ideal, clean faces, and can be many times the measured ones, above all on diamond, SiC and nitrides. Our DFT code often warns that a k-mesh, which is shifted off Γ, lacks the crystal's symmetry. For 107 bulk crystals with that warning, the HSE06 gaps were within 0.1 eV of VASP's. Its effect on the slabs is untested.", "warnings": ["Nothing tests how far the two crystals would react in time, or whether this interface could be grown. Other faces, endings or oxygen contents can give very different values."], "substrate": {"formula": "RbBr", "space_group": "Fm-3m", "lattice_lengths_A": [6.857, 6.857, 6.857], "face": "(100)", "cells_in_the_ending": 1, "outer_planes_before_relaxing": "RbBr, RbBr at 3.4 Å", "on_the_relaxed_bare_face": "each element's outermost atom lies at a depth of 0.0 Å for Br and 0.0 Å for Rb", "hse06_gap_eV": 5.36, "r2scan_rvv10_gap_without_spin_orbit_coupling_eV": 4.85, "spin_orbit_coupling_included": true, "bare_ionisation_energy_eV": 6.38, "bare_electron_affinity_eV": 1.02}, "film": {"formula": "SrPd5", "space_group": "P6/mmm", "lattice_lengths_A": [5.387, 5.387, 4.39], "face": "(10-10)", "cells_in_the_ending": 1, "outer_planes_before_relaxing": "Pd, Pd₂ at 0.8 Å, Pd at 1.6 Å", "on_the_relaxed_bare_face": "each element's outermost atom lies at a depth of 0.0 Å for Pd and 3.0 Å for Sr", "note": "The lattice lengths are the unstrained crystal's, and the bare levels the strained film's.", "bare_work_function_eV": 5.26}, "fit": "6 cells of SrPd₅(10-10) on 6 of RbBr(100), with [1-210] along [01-3], in 141.0 Å² and 180 atoms; the film is strained by +4.0% and −4.4% in the plane and +0.7% along its normal", "values": {"electron_barrier_eV": 2.36, "hole_barrier_eV": 3.0, "work_of_separation_J_per_m2": 0.58, "shortest_distance_across_A": 2.6, "interface_dipole_eV": 1.88}, "standard_errors": {}, "definitions": {"electron_barrier_eV": "The substrate's conduction edge less the Fermi level.", "hole_barrier_eV": "The Fermi level less the substrate's valence edge.", "work_of_separation_J_per_m2": "The energy to part the interface into two relaxed slabs, with the film still strained.", "shortest_distance_across_A": "The shortest distance between an atom of the substrate and one of the film.", "interface_dipole_eV": "How far joining raises the film's levels against the substrate's, from where a common vacuum level puts them."}, "search": ["the learned potential PET-MAD, with D3's dispersion, relaxed 32 placings of 2 pairs of endings, and has a work of separation of 0.60 J/m² for this one", "RbBr ends, before relaxing and in one cell of its face, in RbBr, RbBr at 3.4 Å", "SrPd₅ ends, before relaxing and in one cell of its face, in Pd, Pd₂ at 0.8 Å, Pd at 1.6 Å"], "other_endings": ["in the same DFT with SrPd₅ ending in SrPd, Pd at 1.6 Å, Pd₂ at 2.3 Å, which ranks 0.16 J/m² behind: electron barrier 0.62 eV, hole barrier 4.74 eV, dipole +1.44 eV and work of separation 0.43 J/m², with a bare work function of 3.08 eV for SrPd₅ and Pd–Br nearest across (its joined cell's furthest atom, of Br, moved 0.54 Å)"], "bonding": "shortest distance across 2.60 Å (Pd–Br, the film's atom first); contacts within 1.17 times their covalent radii and 0.7 Å of both atoms' shortest: Pd–Br 4.3 per nm² at 2.60–2.86 Å, Pd–Rb 9.9 per nm² at 3.02–3.97 Å", "structure": {"cell_A": [[4.848, 9.697, 0.0], [-9.697, 9.697, 0.0], [0.0, 0.0, 46.08]], "symbols": "Rb Br Rb Br Rb Br Rb Br Rb Br Rb Br Rb Br Rb Br Rb Br Rb Br Rb Br Rb Br Rb Br Rb Br Rb Br Rb Br Rb Br Rb Br Rb Br Rb Br Rb Br Rb Br Rb Br Rb Br Rb Br Rb Br Rb Br Rb Br Rb Br Rb Br Rb Br Rb Br Rb Br Rb Br Rb Br Rb Br Sr Pd Pd Pd Pd Pd Sr Pd Pd Pd Pd Pd Sr Pd Pd Pd Pd Pd Sr Pd Pd Pd Pd Pd Sr Pd Pd Pd Pd Pd Sr Pd Pd Pd Pd Pd Sr Pd Pd Pd Pd Pd Sr Pd Pd Pd Pd Pd Sr Pd Pd Pd Pd Pd Sr Pd Pd Pd Pd Pd Sr Pd Pd Pd Pd Pd Sr Pd Pd Pd Pd Pd Sr Pd Pd Pd Pd Pd Sr Pd Pd Pd Pd Pd Sr Pd Pd Pd Pd Pd Sr Pd Pd Pd Pd Pd Sr Pd Pd Pd Pd Pd Sr Pd Pd Pd Pd Pd", "substrate_atoms": 72, "positions_from_the_learned_potential_A": [[-2.42, 7.27, 7.07], [-0.0, 14.54, 7.07], [-4.84, 4.86, 10.49], [-2.43, 7.27, 10.49], [-2.42, 7.27, 13.93], [-4.85, 4.85, 13.93], [-4.85, 4.85, 17.35], [-2.42, 7.27, 17.35], [-2.41, 7.31, 20.74], [-0.01, 14.53, 20.7], [0.0, 14.52, 24.01], [-2.43, 7.4, 24.07], [-2.42, 12.12, 7.07], [-4.85, 9.7, 7.07], [-4.84, 9.71, 10.49], [-2.43, 12.12, 10.49], [-2.42, 12.12, 13.93], [-4.85, 9.7, 13.93], [-4.85, 9.7, 17.35], [-2.42, 12.12, 17.35], [-2.46, 12.08, 20.77], [-4.92, 9.67, 20.76], [-4.88, 9.55, 24.15], [-2.5, 12.01, 24.13], [-7.27, 7.27, 7.07], [-4.85, 14.54, 7.07], [-4.84, 14.55, 10.49], [-2.43, 16.97, 10.49], [-2.42, 16.97, 13.93], [-4.85, 14.54, 13.93], [-4.85, 14.54, 17.35], [-2.42, 16.97, 17.35], [-2.47, 16.93, 20.85], [-4.87, 14.53, 20.83], [-4.94, 14.21, 24.31], [-2.52, 16.79, 24.51], [-7.27, 12.12, 7.07], [4.85, 9.7, 7.07], [-9.69, 9.71, 10.49], [-7.28, 12.12, 10.49], [-7.27, 12.12, 13.93], [0.0, 0.0, 13.93], [0.0, 0.0, 17.35], [-7.27, 12.12, 17.35], [-7.3, 12.13, 20.78], [0.0, 0.0, 20.88], [-9.66, 9.69, 24.39], [-7.5, 12.19, 24.23], [2.42, 7.27, 7.07], [-0.0, 4.85, 7.07], [0.01, 4.86, 10.49], [2.42, 7.27, 10.49], [2.42, 7.27, 13.93], [0.0, 4.85, 13.93], [0.0, 4.85, 17.35], [2.42, 7.27, 17.35], [2.44, 7.28, 20.8], [0.01, 4.88, 20.82], [0.05, 5.26, 24.28], [2.62, 7.29, 24.26], [-2.42, 2.42, 7.07], [-0.0, 9.7, 7.07], [0.01, 9.71, 10.49], [2.42, 12.12, 10.49], [-2.42, 2.42, 13.93], [0.0, 9.7, 13.93], [0.0, 9.7, 17.35], [2.42, 12.12, 17.35], [-2.37, 2.46, 20.86], [0.06, 9.74, 20.76], [-0.02, 9.86, 24.14], [-2.3, 2.59, 24.53], [-4.89, 4.92, 38.84], [-5.7, 8.14, 39.01], [-1.25, 12.19, 37.47], [-2.67, 14.2, 36.66], [-6.31, 6.93, 36.67], [-4.89, 4.91, 35.82], [-3.68, 7.34, 34.32], [-2.06, 15.42, 34.32], [-4.89, 4.91, 32.79], [-6.3, 6.93, 31.99], [-2.67, 14.21, 31.99], [-3.66, 7.36, 31.21], [-4.9, 4.91, 29.81], [-5.68, 8.04, 29.62], [-1.27, 12.17, 27.85], [-2.63, 14.33, 27.42], [-6.29, 7.1, 27.12], [-4.89, 4.92, 27.07], [-2.46, 9.76, 38.84], [-3.27, 12.99, 39.01], [-3.68, 7.34, 37.47], [-5.09, 9.36, 36.66], [-3.88, 11.78, 36.67], [-2.47, 9.76, 35.82], [-1.25, 12.19, 34.32], [-4.49, 10.57, 34.32], [-2.47, 9.76, 32.79], [-3.88, 11.78, 31.99], [-5.09, 9.36, 31.99], [-1.27, 12.17, 31.23], [-2.46, 9.76, 29.69], [-3.25, 12.95, 29.62], [-3.65, 7.36, 27.86], [-5.04, 9.54, 27.55], [-3.93, 11.9, 27.17], [-2.46, 9.76, 26.8], [-6.5, 11.38, 38.84], [2.38, 4.91, 39.01], [-7.72, 8.96, 37.47], [0.56, 1.28, 36.66], [1.78, 3.7, 36.67], [-6.51, 11.38, 35.82], [-5.29, 13.8, 34.32], [1.17, 2.49, 34.32], [-6.51, 11.38, 32.79], [1.78, 3.7, 31.99], [0.56, 1.28, 31.99], [-5.27, 13.82, 31.16], [-6.49, 11.44, 29.62], [2.38, 4.91, 29.65], [-7.69, 9.02, 28.1], [0.53, 1.31, 27.47], [-7.81, 13.33, 27.33], [-6.62, 11.19, 26.41], [-4.08, 16.23, 38.84], [-0.04, 0.06, 39.01], [-5.29, 13.8, 37.47], [2.99, 6.12, 36.66], [4.2, 8.55, 36.67], [-4.08, 16.23, 35.82], [-7.72, 8.95, 34.32], [3.59, 7.34, 34.32], [-4.08, 16.22, 32.79], [4.2, 8.55, 31.99], [2.99, 6.13, 31.99], [-7.66, 9.0, 31.17], [-4.02, 16.26, 29.67], [-0.03, 0.06, 29.72], [-5.23, 13.95, 28.08], [2.9, 6.18, 27.33], [4.21, 8.52, 27.48], [-4.15, 16.24, 26.58], [-0.85, 3.3, 38.84], [-1.66, 6.53, 39.01], [2.79, 10.57, 37.47], [1.37, 12.59, 36.66], [-2.27, 5.31, 36.67], [-0.85, 3.3, 35.82], [0.36, 5.72, 34.32], [-2.87, 4.1, 34.32], [-0.85, 3.3, 32.79], [-2.26, 5.32, 31.99], [1.37, 12.59, 31.99], [0.34, 5.7, 31.16], [-0.92, 3.27, 29.67], [-1.68, 6.56, 29.62], [2.75, 10.51, 28.13], [1.37, 12.44, 27.14], [-2.3, 5.2, 27.4], [-0.76, 3.31, 26.58], [1.58, 8.15, 38.84], [0.77, 11.38, 39.01], [0.37, 5.72, 37.47], [-1.05, 7.74, 36.66], [0.16, 10.16, 36.67], [1.57, 8.14, 35.82], [2.79, 10.57, 34.32], [-0.45, 8.95, 34.32], [1.57, 8.14, 32.79], [0.16, 10.17, 31.99], [-1.05, 7.74, 31.99], [2.73, 10.52, 31.15], [1.54, 8.08, 29.62], [0.73, 11.49, 29.63], [0.31, 5.55, 28.07], [-0.99, 7.63, 27.2], [0.12, 9.99, 27.54], [1.68, 8.3, 26.42]], "relaxed_positions_A": [[-2.42, 7.27, 7.07], [-0.0, 14.54, 7.07], [-4.84, 4.86, 10.49], [-2.43, 7.27, 10.49], [-2.42, 7.27, 13.93], [-4.85, 4.85, 13.93], [-4.85, 4.85, 17.35], [-2.42, 7.27, 17.35], [-2.41, 7.31, 20.73], [-0.01, 14.54, 20.7], [-0.0, 14.53, 24.02], [-2.43, 7.37, 24.04], [-2.42, 12.12, 7.07], [-4.85, 9.7, 7.07], [-4.84, 9.71, 10.49], [-2.43, 12.12, 10.49], [-2.42, 12.12, 13.93], [-4.85, 9.7, 13.93], [-4.85, 9.7, 17.35], [-2.42, 12.12, 17.35], [-2.46, 12.09, 20.75], [-4.93, 9.66, 20.74], [-4.87, 9.57, 24.15], [-2.48, 12.04, 24.07], [-7.27, 7.27, 7.07], [-4.85, 14.54, 7.07], [-4.84, 14.55, 10.49], [-2.43, 16.97, 10.49], [-2.42, 16.97, 13.93], [-4.85, 14.54, 13.93], [-4.85, 14.54, 17.35], [-2.42, 16.97, 17.35], [-2.47, 16.93, 20.85], [-4.87, 14.53, 20.82], [-4.94, 14.23, 24.32], [-2.52, 16.79, 24.53], [-7.27, 12.12, 7.07], [4.85, 9.7, 7.07], [-9.69, 9.71, 10.49], [-7.28, 12.12, 10.49], [-7.27, 12.12, 13.93], [0.0, 0.0, 13.93], [0.0, 0.0, 17.35], [-7.27, 12.12, 17.35], [-7.3, 12.13, 20.77], [0.0, 0.0, 20.86], [-9.68, 9.71, 24.38], [-7.46, 12.14, 24.17], [2.42, 7.27, 7.07], [-0.0, 4.85, 7.07], [0.01, 4.86, 10.49], [2.42, 7.27, 10.49], [2.42, 7.27, 13.93], [0.0, 4.85, 13.93], [0.0, 4.85, 17.35], [2.42, 7.27, 17.35], [2.44, 7.28, 20.78], [0.02, 4.88, 20.8], [0.07, 5.23, 24.29], [2.57, 7.33, 24.2], [-2.42, 2.42, 7.07], [-0.0, 9.7, 7.07], [0.01, 9.71, 10.49], [2.42, 12.12, 10.49], [-2.42, 2.42, 13.93], [0.0, 9.7, 13.93], [0.0, 9.7, 17.35], [2.42, 12.12, 17.35], [-2.37, 2.46, 20.85], [0.06, 9.74, 20.74], [-0.03, 9.85, 24.13], [-2.32, 2.61, 24.54], [-4.89, 4.91, 38.85], [-5.69, 8.14, 39.01], [-1.25, 12.18, 37.48], [-2.67, 14.2, 36.67], [-6.3, 6.93, 36.67], [-4.89, 4.91, 35.83], [-3.68, 7.33, 34.32], [-2.06, 15.41, 34.33], [-4.89, 4.91, 32.8], [-6.3, 6.93, 31.99], [-2.67, 14.2, 31.99], [-3.66, 7.35, 31.23], [-4.89, 4.91, 29.79], [-5.67, 8.04, 29.62], [-1.27, 12.17, 27.86], [-2.64, 14.33, 27.41], [-6.28, 7.09, 27.12], [-4.89, 4.91, 27.04], [-2.46, 9.76, 38.85], [-3.27, 12.99, 39.01], [-3.67, 7.34, 37.48], [-5.09, 9.35, 36.67], [-3.88, 11.78, 36.67], [-2.46, 9.76, 35.83], [-1.25, 12.18, 34.32], [-4.49, 10.56, 34.33], [-2.47, 9.76, 32.8], [-3.88, 11.78, 31.99], [-5.09, 9.35, 31.99], [-1.27, 12.16, 31.24], [-2.46, 9.76, 29.69], [-3.24, 12.96, 29.64], [-3.65, 7.35, 27.87], [-5.04, 9.52, 27.51], [-3.92, 11.88, 27.23], [-2.46, 9.76, 26.81], [-6.5, 11.38, 38.85], [2.39, 4.91, 39.01], [-7.71, 8.95, 37.48], [0.57, 1.27, 36.67], [1.78, 3.69, 36.67], [-6.5, 11.37, 35.83], [-5.29, 13.8, 34.32], [1.17, 2.48, 34.33], [-6.51, 11.37, 32.8], [1.78, 3.7, 31.99], [0.57, 1.27, 31.99], [-5.27, 13.81, 31.17], [-6.48, 11.43, 29.63], [2.38, 4.91, 29.66], [-7.68, 9.01, 28.11], [0.55, 1.29, 27.46], [-7.84, 13.34, 27.34], [-6.63, 11.21, 26.45], [-4.08, 16.22, 38.85], [-0.04, 0.06, 39.01], [-5.29, 13.8, 37.48], [2.99, 6.12, 36.67], [4.2, 8.54, 36.67], [-4.08, 16.22, 35.83], [-7.72, 8.95, 34.32], [3.59, 7.33, 34.33], [-4.08, 16.22, 32.8], [4.2, 8.55, 31.99], [2.99, 6.12, 31.99], [-7.66, 8.99, 31.17], [-4.0, 16.24, 29.67], [-0.04, 0.06, 29.72], [-5.24, 13.91, 28.09], [2.93, 6.15, 27.34], [4.2, 8.52, 27.46], [-4.15, 16.25, 26.59], [-0.85, 3.3, 38.85], [-1.65, 6.53, 39.01], [2.79, 10.57, 37.48], [1.37, 12.58, 36.67], [-2.26, 5.31, 36.67], [-0.85, 3.29, 35.83], [0.36, 5.72, 34.32], [-2.87, 4.1, 34.33], [-0.85, 3.29, 32.8], [-2.26, 5.31, 31.99], [1.37, 12.59, 31.99], [0.34, 5.7, 31.18], [-0.93, 3.28, 29.67], [-1.69, 6.55, 29.63], [2.75, 10.51, 28.13], [1.36, 12.44, 27.14], [-2.29, 5.2, 27.39], [-0.76, 3.29, 26.59], [1.58, 8.14, 38.85], [0.77, 11.37, 39.01], [0.37, 5.72, 37.48], [-1.05, 7.74, 36.67], [0.16, 10.16, 36.67], [1.58, 8.14, 35.83], [2.79, 10.57, 34.32], [-0.45, 8.95, 34.33], [1.58, 8.14, 32.8], [0.16, 10.16, 31.99], [-1.05, 7.74, 31.99], [2.73, 10.52, 31.17], [1.55, 8.08, 29.63], [0.73, 11.47, 29.63], [0.32, 5.6, 28.07], [-1.0, 7.64, 27.24], [0.12, 10.01, 27.5], [1.68, 8.27, 26.46]], "largest_force_eV_per_A": 0.033}, "run_times": ["structure search with the learned potential PET-MAD and D3 (180 atoms): 186 s on 16 vCPUs (Intel Xeon).", "r²SCAN+rVV10 potentials and edges of a bulk crystal in our DFT code (2 atoms): 4 s on 16 vCPUs (AMD EPYC).", "HSE06 band edges of a bulk crystal in our DFT code (2 atoms): 5 s on 16 vCPUs (AMD EPYC).", "r²SCAN+rVV10 relaxation of a slab in our DFT code, 5 runs (72 to 180 atoms): 38 to 909 s each on 16 vCPUs (AMD EPYC).", "r²SCAN+rVV10 single point of a slab in our DFT code, 2 runs (180 atoms): 659 to 782 s each on 60 vCPUs (Intel Xeon).", "r²SCAN+rVV10 single point of a slab in our DFT code, 3 runs (72 to 108 atoms): 91 to 480 s each on 16 vCPUs (AMD EPYC, Intel Xeon)."]}